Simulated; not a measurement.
{"series": "Ni clusters on bare MgO(100)", "what_changes": "the number of atoms", "about": "These values are gathered from the members' own records, and the series may have further members that aren't given here. A pair of members is compared in the methods that have both. The methods disagree on it if two put it in opposite orders, each by more than any stated margin, and it's otherwise too close to tell if one is within that margin. Signs are counted likewise. A percentage is null where the mean size is within the margin. Agreement between methods doesn't show that they're right.", "quantities": [{"quantity": "heaped less flat, for the whole cluster (positive if flat is lower), in eV", "methods_and_checks": ["Slab DFT in our DFT code, on the lowest flat and heaped clusters that a search with learned potentials and DFT found. Each semilocal method relaxed those, and any hybrid's or VASP's values are single points. A positive binding is a gain. One that breaks or much stretches a bond of the slab counts as reacted, and is used only where no other was found, or where most clusters react. A cluster is heaped if an atom sits on top of others, or stands over 1.2 Å above one and clearly further from the slab, so an upright one counts. Any other is called flat, and can be tilted, puckered or even three-dimensional. Either may be a saddle. This method missed our own marks against measurements. In r²SCAN+rVV10, dimers' binding on metals had a median error of 47% (0.09 eV; always guessing the measured median gives 34%), too strong in 6 of 14, with the right sign in 10 of 11 changes over 0.1 eV. Lone atoms' binding, nearly all on metals, had a median error of 26% (0.53 eV; always guessing the measured median gives 15%), too strong in 21 of 26, with the right sign in 48 of 62 changes over 0.1 eV. Whether the flat cluster of six is the lower gave the observed wetting in 50 of 59 pairs, and wrongly said 'wets' in 9 and 'does not wet' in 0, while guessing that metals alone are wetted gets 50. No nitride, silica or passivated face was among these. The search can miss a form's lowest cluster, and the slab, its mesh or a sheet's cell can be too small. A search of twice the effort from another seed, on 25 random pairs whose surface mostly stays intact, ended over 0.1 eV lower for 8 of 129 structures and as much higher for 1 (by at most 1.2 eV, or 11% of that one's binding against free atoms). It found 6 forms that the first hadn't, and missed 3. With a denser mesh (and a metal one layer thicker) or a wider sheet, the binding per atom of 12 clusters of four against free atoms moved by at most 0.09 eV (2%). Heaped less flat moved by at most 0.11 eV (10% of its mean size), but for one case whose new search missed the lowest heap, by 2.0 eV."], "members": [{"member": "2 atoms", "note": "Its own record lists doubts.", "r²SCAN+rVV10": 0.5, "PBEsol": 0.44, "rev-vdW-DF2": 0.25, "HSE06+D3(BJ)": 0.53}, {"member": "3 atoms", "note": "Its own record lists doubts.", "r²SCAN+rVV10": -0.26, "PBEsol": -0.77, "rev-vdW-DF2": -0.78}, {"member": "4 atoms", "note": "Its own record lists doubts.", "r²SCAN+rVV10": -0.41, "PBEsol": -0.47, "rev-vdW-DF2": -0.55, "HSE06+D3(BJ)": 0.19}, {"member": "5 atoms", "note": "Its flat form's atoms differ in height by 1.1 Å, so that form isn't a level layer. Its own record lists doubts.", "r²SCAN+rVV10": -0.89, "PBEsol": -1.53, "rev-vdW-DF2": -1.31}, {"member": "6 atoms", "note": "Its flat form's atoms differ in height by 1.1 Å, so that form isn't a level layer. Its own record lists doubts.", "r²SCAN+rVV10": -1.06, "PBEsol": -1.76, "rev-vdW-DF2": -1.47, "HSE06+D3(BJ)": -0.3}], "agreement": {"margin": 0.05, "all methods": {"on_each_member's_sign": {"agree": 4, "disagree": 1}, "on_each_pair's_order": {"agree": 9, "disagree": 1}}, "PBEsol against r²SCAN+rVV10": {"on_each_member's_sign": {"agree": 5, "disagree": 0}, "on_each_pair's_order": {"agree": 9, "disagree": 1}, "mean_difference": -0.394, "mean_absolute_difference_as_percent_of_the_mean_size": 63.1, "mean_absolute_difference_in_changes_between_members_as_percent_of_their_mean_size": 49.6}, "rev-vdW-DF2 against r²SCAN+rVV10": {"on_each_member's_sign": {"agree": 5, "disagree": 0}, "on_each_pair's_order": {"agree": 9, "disagree": 1}, "mean_difference": -0.348, "mean_absolute_difference_as_percent_of_the_mean_size": 55.8, "mean_absolute_difference_in_changes_between_members_as_percent_of_their_mean_size": 24.8}, "HSE06+D3(BJ) against r²SCAN+rVV10": {"on_each_member's_sign": {"agree": 2, "disagree": 1}, "on_each_pair's_order": {"agree": 3, "disagree": 0}, "mean_difference": 0.463, "mean_absolute_difference_as_percent_of_the_mean_size": 70.6, "mean_absolute_difference_in_changes_between_members_as_percent_of_their_mean_size": 46.8}}}, {"quantity": "binding of the last atom, against a lone adatom, in eV", "methods_and_checks": ["Slab DFT in our DFT code, on the lowest flat and heaped clusters that a search with learned potentials and DFT found. Each semilocal method relaxed those, and any hybrid's or VASP's values are single points. A positive binding is a gain. One that breaks or much stretches a bond of the slab counts as reacted, and is used only where no other was found, or where most clusters react. A cluster is heaped if an atom sits on top of others, or stands over 1.2 Å above one and clearly further from the slab, so an upright one counts. Any other is called flat, and can be tilted, puckered or even three-dimensional. Either may be a saddle. This method missed our own marks against measurements. In r²SCAN+rVV10, dimers' binding on metals had a median error of 47% (0.09 eV; always guessing the measured median gives 34%), too strong in 6 of 14, with the right sign in 10 of 11 changes over 0.1 eV. Lone atoms' binding, nearly all on metals, had a median error of 26% (0.53 eV; always guessing the measured median gives 15%), too strong in 21 of 26, with the right sign in 48 of 62 changes over 0.1 eV. Whether the flat cluster of six is the lower gave the observed wetting in 50 of 59 pairs, and wrongly said 'wets' in 9 and 'does not wet' in 0, while guessing that metals alone are wetted gets 50. No nitride, silica or passivated face was among these. The search can miss a form's lowest cluster, and the slab, its mesh or a sheet's cell can be too small. A search of twice the effort from another seed, on 25 random pairs whose surface mostly stays intact, ended over 0.1 eV lower for 8 of 129 structures and as much higher for 1 (by at most 1.2 eV, or 11% of that one's binding against free atoms). It found 6 forms that the first hadn't, and missed 3. With a denser mesh (and a metal one layer thicker) or a wider sheet, the binding per atom of 12 clusters of four against free atoms moved by at most 0.09 eV (2%). Heaped less flat moved by at most 0.11 eV (10% of its mean size), but for one case whose new search missed the lowest heap, by 2.0 eV."], "members": [{"member": "2 atoms", "note": "Its own record lists doubts.", "r²SCAN+rVV10": 1.62, "PBEsol": 1.28, "rev-vdW-DF2": 1.14, "HSE06+D3(BJ)": 1.44}, {"member": "3 atoms", "note": "Its own record lists doubts.", "r²SCAN+rVV10": 1.54, "PBEsol": 1.8, "rev-vdW-DF2": 1.68}, {"member": "4 atoms", "note": "Its own record lists doubts.", "r²SCAN+rVV10": 1.77, "PBEsol": 1.6, "rev-vdW-DF2": 1.39}, {"member": "5 atoms", "note": "Its flat form's atoms differ in height by 1.1 Å, so that form isn't a level layer. Its own record lists doubts.", "r²SCAN+rVV10": 2.26, "PBEsol": 2.64, "rev-vdW-DF2": 2.29}, {"member": "6 atoms", "note": "Its flat form's atoms differ in height by 1.1 Å, so that form isn't a level layer. Its own record lists doubts.", "r²SCAN+rVV10": 1.96, "PBEsol": 1.76, "rev-vdW-DF2": 1.61}], "agreement": {"margin": 0.05, "all methods": {"on_each_member's_sign": {"agree": 5, "disagree": 0}, "on_each_pair's_order": {"agree": 7, "disagree": 3}}, "PBEsol against r²SCAN+rVV10": {"on_each_member's_sign": {"agree": 5, "disagree": 0}, "on_each_pair's_order": {"agree": 7, "disagree": 2, "too_close_to_tell": 1}, "mean_difference": -0.014, "mean_absolute_difference_as_percent_of_the_mean_size": 14.8, "mean_absolute_difference_in_changes_between_members_as_percent_of_their_mean_size": 106.7}, "rev-vdW-DF2 against r²SCAN+rVV10": {"on_each_member's_sign": {"agree": 5, "disagree": 0}, "on_each_pair's_order": {"agree": 7, "disagree": 3}, "mean_difference": -0.208, "mean_absolute_difference_as_percent_of_the_mean_size": 15.1, "mean_absolute_difference_in_changes_between_members_as_percent_of_their_mean_size": 92.7}}}, {"quantity": "energy per atom over the bulk metal, in eV", "methods_and_checks": ["Slab DFT in our DFT code, on the lowest flat and heaped clusters that a search with learned potentials and DFT found. Each semilocal method relaxed those, and any hybrid's or VASP's values are single points. A positive binding is a gain. One that breaks or much stretches a bond of the slab counts as reacted, and is used only where no other was found, or where most clusters react. A cluster is heaped if an atom sits on top of others, or stands over 1.2 Å above one and clearly further from the slab, so an upright one counts. Any other is called flat, and can be tilted, puckered or even three-dimensional. Either may be a saddle. This method missed our own marks against measurements. In r²SCAN+rVV10, dimers' binding on metals had a median error of 47% (0.09 eV; always guessing the measured median gives 34%), too strong in 6 of 14, with the right sign in 10 of 11 changes over 0.1 eV. Lone atoms' binding, nearly all on metals, had a median error of 26% (0.53 eV; always guessing the measured median gives 15%), too strong in 21 of 26, with the right sign in 48 of 62 changes over 0.1 eV. Whether the flat cluster of six is the lower gave the observed wetting in 50 of 59 pairs, and wrongly said 'wets' in 9 and 'does not wet' in 0, while guessing that metals alone are wetted gets 50. No nitride, silica or passivated face was among these. The search can miss a form's lowest cluster, and the slab, its mesh or a sheet's cell can be too small. A search of twice the effort from another seed, on 25 random pairs whose surface mostly stays intact, ended over 0.1 eV lower for 8 of 129 structures and as much higher for 1 (by at most 1.2 eV, or 11% of that one's binding against free atoms). It found 6 forms that the first hadn't, and missed 3. With a denser mesh (and a metal one layer thicker) or a wider sheet, the binding per atom of 12 clusters of four against free atoms moved by at most 0.09 eV (2%). Heaped less flat moved by at most 0.11 eV (10% of its mean size), but for one case whose new search missed the lowest heap, by 2.0 eV."], "members": [{"member": "2 atoms", "note": "Its own record lists doubts.", "r²SCAN+rVV10": 2.51, "PBEsol": 2.73, "rev-vdW-DF2": 2.5}, {"member": "3 atoms", "note": "Its own record lists doubts.", "r²SCAN+rVV10": 2.26, "PBEsol": 2.34, "rev-vdW-DF2": 2.13}, {"member": "4 atoms", "note": "Its own record lists doubts.", "r²SCAN+rVV10": 2.08, "PBEsol": 2.2, "rev-vdW-DF2": 2.02}, {"member": "5 atoms", "note": "Its flat form's atoms differ in height by 1.1 Å, so that form isn't a level layer. Its own record lists doubts.", "r²SCAN+rVV10": 1.88, "PBEsol": 1.9, "rev-vdW-DF2": 1.77}, {"member": "6 atoms", "note": "Its flat form's atoms differ in height by 1.1 Å, so that form isn't a level layer. Its own record lists doubts.", "r²SCAN+rVV10": 1.79, "PBEsol": 1.85, "rev-vdW-DF2": 1.72}], "agreement": {"margin": 0.04, "all methods": {"on_each_member's_sign": {"agree": 5, "disagree": 0}, "on_each_pair's_order": {"agree": 10, "disagree": 0}}, "PBEsol against r²SCAN+rVV10": {"on_each_member's_sign": {"agree": 5, "disagree": 0}, "on_each_pair's_order": {"agree": 10, "disagree": 0}, "mean_difference": 0.1, "mean_absolute_difference_as_percent_of_the_mean_size": 4.8, "mean_absolute_difference_in_changes_between_members_as_percent_of_their_mean_size": 25.3}, "rev-vdW-DF2 against r²SCAN+rVV10": {"on_each_member's_sign": {"agree": 5, "disagree": 0}, "on_each_pair's_order": {"agree": 10, "disagree": 0}, "mean_difference": -0.076, "mean_absolute_difference_as_percent_of_the_mean_size": 3.6, "mean_absolute_difference_in_changes_between_members_as_percent_of_their_mean_size": 15.9}}}]}